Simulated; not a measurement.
{"series": "Adsorption of the chlorosilanes on Si(100)-(2×1), with one F on each dimer atom", "what_changes": "the number of Cl", "about": "These values are gathered from the members' own records, and the series may have further members that aren't given here. A pair of members is compared in the methods that have both. The methods disagree on it if two put it in opposite orders, each by more than any stated margin, and it's otherwise too close to tell if one is within that margin. Signs are counted likewise. A percentage is null where the mean size is within the margin. Agreement between methods doesn't show that they're right.", "quantities": [{"quantity": "adsorption energy, in eV", "methods_and_checks": ["Plane-wave PAW DFT, with one adsorbate in a periodic slab's cell. A learned potential proposed the poses, r²SCAN+rVV10 relaxed the best, and the other functionals took its lowest structure, which they relaxed again on metals and left as it was elsewhere, so another form may be lower in them. Each value is for the lowest structure found in which the adsorbate stays whole, counted from the clean slab and the free adsorbate, and is negative for binding. A member that reacted in every start, or in effect in its lowest structure, is missing. Reactions weren't searched for and no barrier was calculated, so a member with no remark on a lower product may be only metastable too. Members can also differ in their cell, as each one's coverage shows, and unlike surfaces in their slab's thickness and in how fully they're ended."], "members": [{"member": "SiH4", "note": "0.8 per nm²; no bond to the surface; its class is unchecked against measurements", "r²SCAN+rVV10": -0.24, "rev-vdW-DF2": -0.21, "RPBE-D3": -0.16, "HSE06-D3": -0.27, "ωB97M-V": -0.28}, {"member": "SiHCl3", "note": "0.8 per nm²; no bond to the surface; the search also met a lower product of a reaction, at -0.72 eV in r²SCAN+rVV10; its class is unchecked against measurements", "r²SCAN+rVV10": -0.33, "rev-vdW-DF2": -0.26, "RPBE-D3": -0.22, "HSE06-D3": -0.34, "ωB97M-V": -0.35}, {"member": "SiCl4", "note": "0.8 per nm²; no bond to the surface; its class is unchecked against measurements", "r²SCAN+rVV10": -0.33, "rev-vdW-DF2": -0.24, "RPBE-D3": -0.14, "HSE06-D3": -0.36, "ωB97M-V": -0.37}], "agreement": {"margin": 0.05, "all methods": {"on_each_member's_sign": {"agree": 3, "disagree": 0}, "on_each_pair's_order": {"agree": 0, "disagree": 0, "too_close_to_tell": 3}}, "rev-vdW-DF2 against r²SCAN+rVV10": {"on_each_member's_sign": {"agree": 3, "disagree": 0}, "on_each_pair's_order": {"agree": 0, "disagree": 0, "too_close_to_tell": 3}, "mean_difference": 0.0633, "mean_absolute_difference_as_percent_of_the_mean_size": 21.1, "mean_absolute_difference_in_changes_between_members_as_percent_of_their_mean_size": 66.7}, "RPBE-D3 against r²SCAN+rVV10": {"on_each_member's_sign": {"agree": 3, "disagree": 0}, "on_each_pair's_order": {"agree": 1, "disagree": 0, "too_close_to_tell": 2}, "mean_difference": 0.127, "mean_absolute_difference_as_percent_of_the_mean_size": 42.2, "mean_absolute_difference_in_changes_between_members_as_percent_of_their_mean_size": 122.2}, "HSE06-D3 against r²SCAN+rVV10": {"on_each_member's_sign": {"agree": 3, "disagree": 0}, "on_each_pair's_order": {"agree": 2, "disagree": 0, "too_close_to_tell": 1}, "mean_difference": -0.0233, "mean_absolute_difference_as_percent_of_the_mean_size": 7.8, "mean_absolute_difference_in_changes_between_members_as_percent_of_their_mean_size": 22.2}, "ωB97M-V against r²SCAN+rVV10": {"on_each_member's_sign": {"agree": 3, "disagree": 0}, "on_each_pair's_order": {"agree": 2, "disagree": 0, "too_close_to_tell": 1}, "mean_difference": -0.0333, "mean_absolute_difference_as_percent_of_the_mean_size": 11.1, "mean_absolute_difference_in_changes_between_members_as_percent_of_their_mean_size": 22.2}}}]}